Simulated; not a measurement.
{"formula": "Ca2PdF6", "space_group": "Cmce", "property": "infrared spectrum", "method": {"name": "r²SCAN, from the harmonic vibrations at Γ and the Born charges", "program": "dft", "known_error": "In our tests of r²SCAN on 200 measured infrared and Raman lines of 41 crystals, half of the frequencies were within 1.6% and nine in ten within 7%, soft ones worst, but no intensity was compared with a measurement."}, "notes": ["By symmetry, the optical modes are 5Ag + 7B1g + 6B2g + 6B3g, seen in Raman spectra alone; 8B1u + 7B2u + 6B3u, seen in infrared spectra alone; and 6Au, seen in neither.", "Only a few kinds of bond are examined in naming a mode's motion, so it may also stretch others.", "The lines are at their harmonic, transverse frequencies. Stability away from Γ wasn't calculated. Intensities are areas, averaged over directions and for a mole of the formula as it's written. A relative one has the largest as 100, and is null where symmetry forbids the line. Brackets give the direction of the field that is absorbed. Only the main shares of the kinetic energy are given.", "The remaining notes are on the crystal's structure and ground state.", "In our tests on compounds of Rh, Ir, Pd, Pt or Au with oxygen or a halogen, the gap in r²SCAN was typically 30 to 50% narrower than HSE06's, which may itself be too wide."], "values": {"infrared_active_lines": 21, "strongest_line_cm-1": 332, "its_intensity_km_per_mol": 571, "total_intensity_km_per_mol": 2318, "highest_polar_longitudinal_frequency_cm-1": 576, "lines": [{"frequency_cm-1": 102, "symmetry": "B1g", "relative_intensity": null, "raman_active": true, "kinetic_energy": "F 83%, Ca 17%", "motion": "turns PdF₄ groups"}, {"frequency_cm-1": 106, "symmetry": "B1u (∥ c)", "relative_intensity": 1, "raman_active": false, "kinetic_energy": "F 49%, Pd 33%, Ca 18%"}, {"frequency_cm-1": 113, "symmetry": "B2u (∥ b)", "relative_intensity": 3, "raman_active": false, "kinetic_energy": "F 47%, Pd 30%, Ca 23%"}, {"frequency_cm-1": 114, "symmetry": "B2g", "relative_intensity": null, "raman_active": true, "kinetic_energy": "F 87%", "motion": "turns PdF₄ groups"}, {"frequency_cm-1": 128, "symmetry": "B1u (∥ c)", "relative_intensity": 0, "raman_active": false, "kinetic_energy": "Pd 78%", "motion": "shifts PdF₄ groups"}, {"frequency_cm-1": 128, "symmetry": "B2u (∥ b)", "relative_intensity": 0, "raman_active": false, "kinetic_energy": "Pd 82%", "motion": "shifts PdF₄ groups"}, {"frequency_cm-1": 130, "symmetry": "Au", "relative_intensity": null, "raman_active": false, "kinetic_energy": "Pd 63%, F 36%", "motion": "shifts PdF₄ groups"}, {"frequency_cm-1": 161, "symmetry": "B1g", "relative_intensity": null, "raman_active": true, "kinetic_energy": "F 51%, Ca 49%"}, {"frequency_cm-1": 161, "symmetry": "B3u (∥ a)", "relative_intensity": 4, "raman_active": false, "kinetic_energy": "F 99%"}, {"frequency_cm-1": 164, "symmetry": "B2g", "relative_intensity": null, "raman_active": true, "kinetic_energy": "Ca 52%, F 48%"}, {"frequency_cm-1": 169, "symmetry": "Ag", "relative_intensity": null, "raman_active": true, "kinetic_energy": "F 99%"}, {"frequency_cm-1": 170, "symmetry": "B3g", "relative_intensity": null, "raman_active": true, "kinetic_energy": "Ca 82%, F 18%"}, {"frequency_cm-1": 176, "symmetry": "Au", "relative_intensity": null, "raman_active": false, "kinetic_energy": "Ca 91%"}, {"frequency_cm-1": 182, "symmetry": "Ag", "relative_intensity": null, "raman_active": true, "kinetic_energy": "F 99%", "motion": "turns PdF₄ groups"}, {"frequency_cm-1": 197, "symmetry": "B1u (∥ c)", "relative_intensity": 18, "raman_active": false, "kinetic_energy": "F 87%"}, {"frequency_cm-1": 204, "symmetry": "B3u (∥ a)", "relative_intensity": 28, "raman_active": false, "kinetic_energy": "Ca 56%, Pd 24%, F 20%"}, {"frequency_cm-1": 209, "symmetry": "Ag", "relative_intensity": null, "raman_active": true, "kinetic_energy": "F 87%", "motion": "bends PdF₄ groups"}, {"frequency_cm-1": 214, "symmetry": "B1u (∥ c)", "relative_intensity": 3, "raman_active": false, "kinetic_energy": "Ca 83%"}, {"frequency_cm-1": 216, "symmetry": "B1g", "relative_intensity": null, "raman_active": true, "kinetic_energy": "Ca 81%, F 19%"}, {"frequency_cm-1": 219, "symmetry": "B2u (∥ b)", "relative_intensity": 7, "raman_active": false, "kinetic_energy": "F 61%, Ca 22%, Pd 17%", "motion": "bends PdF₄ groups"}, {"frequency_cm-1": 223, "symmetry": "B3g", "relative_intensity": null, "raman_active": true, "kinetic_energy": "F 95%", "motion": "bends PdF₄ groups"}, {"frequency_cm-1": 228, "symmetry": "B1u (∥ c)", "relative_intensity": 14, "raman_active": false, "kinetic_energy": "F 62%, Ca 22%, Pd 16%"}, {"frequency_cm-1": 238, "symmetry": "B3u (∥ a)", "relative_intensity": 0, "raman_active": false, "kinetic_energy": "F 99%", "motion": "bends PdF₄ groups"}, {"frequency_cm-1": 239, "symmetry": "B2u (∥ b)", "relative_intensity": 32, "raman_active": false, "kinetic_energy": "F 75%, Ca 19%"}, {"frequency_cm-1": 241, "symmetry": "B3u (∥ a)", "relative_intensity": 4, "raman_active": false, "kinetic_energy": "F 89%", "motion": "bends PdF₄ groups"}, {"frequency_cm-1": 251, "symmetry": "B1g", "relative_intensity": null, "raman_active": true, "kinetic_energy": "F 71%, Ca 29%"}, {"frequency_cm-1": 254, "symmetry": "B2g", "relative_intensity": null, "raman_active": true, "kinetic_energy": "F 66%, Ca 34%", "motion": "turns PdF₄ groups"}, {"frequency_cm-1": 255, "symmetry": "B3g", "relative_intensity": null, "raman_active": true, "kinetic_energy": "F 99%"}, {"frequency_cm-1": 257, "symmetry": "B1g", "relative_intensity": null, "raman_active": true, "kinetic_energy": "F 83%, Ca 17%"}, {"frequency_cm-1": 269, "symmetry": "Au", "relative_intensity": null, "raman_active": false, "kinetic_energy": "F 86%", "motion": "bends PdF₄ groups"}, {"frequency_cm-1": 279, "symmetry": "B3g", "relative_intensity": null, "raman_active": true, "kinetic_energy": "F 88%", "motion": "turns PdF₄ groups"}, {"frequency_cm-1": 281, "symmetry": "B2g", "relative_intensity": null, "raman_active": true, "kinetic_energy": "Ca 89%"}, {"frequency_cm-1": 292, "symmetry": "B2u (∥ b)", "relative_intensity": 0, "raman_active": false, "kinetic_energy": "Ca 71%, F 27%"}, {"frequency_cm-1": 296, "symmetry": "B1u (∥ c)", "relative_intensity": 18, "raman_active": false, "kinetic_energy": "F 86%", "motion": "bends PdF₄ groups"}, {"frequency_cm-1": 299, "symmetry": "B2u (∥ b)", "relative_intensity": 58, "raman_active": false, "kinetic_energy": "F 61%, Ca 33%"}, {"frequency_cm-1": 304, "symmetry": "Ag", "relative_intensity": null, "raman_active": true, "kinetic_energy": "Ca 80%, F 20%"}, {"frequency_cm-1": 312, "symmetry": "Au", "relative_intensity": null, "raman_active": false, "kinetic_energy": "F 93%", "motion": "bends PdF₄ groups"}, {"frequency_cm-1": 312, "symmetry": "B1u (∥ c)", "relative_intensity": 47, "raman_active": false, "kinetic_energy": "F 73%, Ca 23%"}, {"frequency_cm-1": 332, "symmetry": "B3u (∥ a)", "relative_intensity": 100, "raman_active": false, "kinetic_energy": "F 79%, Ca 16%"}, {"frequency_cm-1": 333, "symmetry": "B2g", "relative_intensity": null, "raman_active": true, "kinetic_energy": "F 89%"}, {"frequency_cm-1": 344, "symmetry": "B1g", "relative_intensity": null, "raman_active": true, "kinetic_energy": "F 93%"}, {"frequency_cm-1": 369, "symmetry": "Au", "relative_intensity": null, "raman_active": false, "kinetic_energy": "F 99%"}, {"frequency_cm-1": 377, "symmetry": "B3g", "relative_intensity": null, "raman_active": true, "kinetic_energy": "F 99%"}, {"frequency_cm-1": 431, "symmetry": "B2g", "relative_intensity": null, "raman_active": true, "kinetic_energy": "F 100%", "motion": "stretches Pd–F antisymmetrically"}, {"frequency_cm-1": 437, "symmetry": "B1g", "relative_intensity": null, "raman_active": true, "kinetic_energy": "F 100%", "motion": "stretches Pd–F antisymmetrically"}, {"frequency_cm-1": 497, "symmetry": "Au", "relative_intensity": null, "raman_active": false, "kinetic_energy": "F 77%, Pd 23%", "motion": "stretches Pd–F antisymmetrically"}, {"frequency_cm-1": 501, "symmetry": "B2u (∥ b)", "relative_intensity": 23, "raman_active": false, "kinetic_energy": "F 76%, Pd 24%", "motion": "stretches Pd–F antisymmetrically"}, {"frequency_cm-1": 503, "symmetry": "B1u (∥ c)", "relative_intensity": 23, "raman_active": false, "kinetic_energy": "F 77%, Pd 23%", "motion": "stretches Pd–F antisymmetrically"}, {"frequency_cm-1": 511, "symmetry": "B3g", "relative_intensity": null, "raman_active": true, "kinetic_energy": "F 100%", "motion": "stretches Pd–F symmetrically"}, {"frequency_cm-1": 519, "symmetry": "Ag", "relative_intensity": null, "raman_active": true, "kinetic_energy": "F 95%", "motion": "stretches Pd–F symmetrically"}, {"frequency_cm-1": 538, "symmetry": "B3u (∥ a)", "relative_intensity": 23, "raman_active": false, "kinetic_energy": "F 76%, Pd 22%", "motion": "stretches Pd–F antisymmetrically"}]}, "structure": {"cell": {"a": 16.101, "b": 5.49, "c": 5.481}, "sites": [["Ca", "8d", 0.3332, 0, 0], ["Pd", "4a", 0, 0, 0], ["F", "8e", 0.25, 0.2357, 0.25], ["F", "16g", 0.0902, 0.1743, 0.8245]], "relaxed_in": "r²SCAN", "starting_structure": "a guess, made by putting other elements into another crystal's structure, and relaxing or resizing it with learned potentials"}, "ground_state": {"method": "r²SCAN", "program": "dft", "energy_above_hull_meV_per_atom": 10, "magnetic_order": "none"}, "notes_on_the_results": {"notes": ["The Born charges, as means over directions and each element's atoms, are 2.50 for Ca, 1.77 for Pd and −1.13 for F. A line's dipole needn't follow from the mean Born charges, since their principal values run from 0.87 to 2.21 for Pd and from −1.66 to −0.65 for F."]}, "run_times": {"this_property": ["r²SCAN DFPT Γ-point phonons, permittivity and Born charges with their ground state (18 atoms, 75 k-points, further k-points of its own for the field's response): 47 s on 16 vCPUs (AMD EPYC)."]}}